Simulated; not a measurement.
{"formula": "PtSbAs", "space_group": "P2_13", "property": "effective masses", "method": {"name": "r²SCAN without spin–orbit coupling or phonons, as the bare bands' conductivity masses, averaged over each edge's carriers at 300 K", "program": "The DFT code and BoltzTraP2 26.3.1"}, "notes": ["The distance to the next band is the least at one k-point, among the states within 0.1 eV of the edge.", "Coordinates of k are in the reciprocal axes of the conventional cell."], "caution": "Some of these results are doubtful; see the notes after them.", "structure": {"cell": {"a": 6.26}, "sites": [["Pt", "4a", 0.0088, 0.0088, 0.0088], ["Sb", "4a", 0.3801, 0.3801, 0.3801], ["As", "4a", 0.621, 0.621, 0.621]], "relaxed_in": "r²SCAN", "starting_structure": "a guess, made by putting other elements into another crystal's structure, and relaxing or resizing it with learned potentials"}, "values": {"electron_mass_mₑ": 0.14, "electron_density_of_states_mass_mₑ": 0.41, "effective_density_of_conduction_states_at_300_K_per_cm3": 6.6e+18, "conduction_bottom_at": "R", "distance_to_the_next_conduction_band_eV": 0.0, "hole_mass_mₑ": 0.2, "hole_density_of_states_mass_mₑ": 1.2, "effective_density_of_valence_states_at_300_K_per_cm3": 3.1e+19, "valence_top_at": "near k = (0.36, 0, 0.34)", "distance_to_the_next_valence_band_eV": 0.62}, "ground_state": {"method": "r²SCAN", "program": "dft", "energy_above_hull_meV_per_atom": 19, "magnetic_order": "none"}, "notes_on_the_results": {"notes": ["The gap of these bands, 0.14 eV, is well under HSE06's with spin–orbit coupling, 0.36, so a light band's mass is probably too light.", "The remaining notes are on the crystal's structure and ground state.", "Without spin–orbit coupling, a narrow gap in r²SCAN of a compound of Sb, Te, Hg or Tl can be too wide as well as too narrow."], "on_the_method": {"known_error": "These bands' gap is far from HSE06's, which our tests don't cover, and a light band's mass can then be off by a factor of two or more."}}, "run_times": {"this_property": ["r²SCAN single point with band energies, 2 runs (12 atoms, 5×5×5 k-mesh): 11 s (bands at 1 k-point) and 18 s (bands at 22 k-points) on 4 vCPUs (AMD EPYC).", "r²SCAN single point with band energies, 5 runs (12 atoms, 5×5×5 k-mesh): from 17 s (bands at 134 k-points) to 32 s (bands at 320 k-points) on 16 vCPUs (AMD EPYC), summing to 2.2 min.", "BoltzTraP2, band interpolation and Boltzmann transport (12 atoms, 6 bands, 623 irreducible k-points): 16 s on 4 vCPUs (AMD EPYC).", "Together these used 39 vCPU-minutes."]}}